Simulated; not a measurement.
{"formula": "BaNiGa4", "space_group": "Pmma", "property": "orbital make-up of the electronic states", "method": {"name": "r²SCAN, with Löwdin's projections of the states", "program": "our DFT code", "known_error": "In our tests on 61 crystals, our DFT code and VASP agreed within 0.05 eV on a centre and 1 point on a share nine times in ten, but another choice of orbitals often changes a share by 10 to 60% of itself, and typically moves a centre by 0.1 eV, or by 0.3 for an early metal's d and 0.7 for a metal's p."}, "notes": ["Our DFT code projects the states on free atoms' orbitals, made orthogonal by Löwdin's method, and our own script averages over energy, so counts and shares are approximate.", "A shell's centre is the mean energy of the middle 80% of its filled states, over all its element's atoms, and its marks are the means around their 10% and 90% points. Its count includes its share of the bonds, so a formally empty shell has one too.", "Energies are from the Fermi level, and states are counted down to −12 eV, or −17 for Ba 5p, Ga 4s and Ga 4p. A shell may have gaps between its marks, so its centre is a mean and needn't be a level. Weight in a distant band can pull a mark far out, and the centre too.", "Densities of states are of both spins, and are converged to about 5%, except beside narrow peaks and in dips. Those at the Fermi level are averaged over about 0.1 eV, so beside a steep edge they take in its tail.", "The rest of the states lies in shells that aren't named, such as most elements' outer s, or in no orbital, as between the atoms. Most metals' empty p shells aren't projected on, so their neighbours' counts and shares take in part of that weight.", "The empty d shell of Ba is projected on for the shares, and not for the counts.", "The d shell of Ba is wide enough to take in part of the neighbours' states, so its weight at the Fermi level can be too high.", "These states are calculated without spin–orbit coupling, which would split Ba 5p."], "structure": {"cell": {"a": 7.752, "b": 3.98, "c": 7.921}, "sites": [["Ba", "2e", 0.25, 0, 0.4072], ["Ni", "2e", 0.25, 0, 0.8467], ["Ga", "2a", 0, 0, 0], ["Ga", "2f", 0.25, 0.5, 0.0602], ["Ga", "4j", 0.0739, 0.5, 0.748]], "relaxed_in": "r²SCAN", "starting_structure": "a guess, made by putting other elements into a known structure and scaling its cell"}, "values": {"filled_shells": {"Ba 5p": {"electrons_per_atom": 5.9, "centre_eV": -13.87, "lower_mark_eV": -14.2, "upper_mark_eV": -13.0}, "Ni 3d": {"electrons_per_atom": 8.9, "centre_eV": -2.35, "lower_mark_eV": -3.6, "upper_mark_eV": -1.2}, "Ga 4s": {"electrons_per_atom": 1.2, "centre_eV": -6.09, "lower_mark_eV": -10.0, "upper_mark_eV": -2.1}, "Ga 4p": {"electrons_per_atom": 2.2, "centre_eV": -3.44, "lower_mark_eV": -9.1, "upper_mark_eV": -0.7}}, "states_at_the_fermi_level_per_eV_per_atom": 0.32, "mean_states_per_eV_per_atom_in_ranges_from_the_fermi_level": {"−1.5 to 0 eV": 0.5, "−0.3 to 0 eV": 0.31, "0 to 0.3 eV": 0.34, "0 to 1.5 eV": 0.35}, "shares_at_the_fermi_level_percent": {"Ga 4p": 49, "Ni 3d": 18, "Ba 5d": 15, "Ga 4s": 14, "the rest": 4}, "states_at_the_fermi_level_per_eV_per_atom_of_its_element": {"Ba 5d": 0.29, "Ni 3d": 0.35, "Ga 4s": 0.068, "Ga 4p": 0.23}}, "ground_state": {"method": "r²SCAN", "program": "our DFT code", "energy_above_hull_meV_per_atom": 71, "magnetic_order": "none"}, "notes_on_the_results": {"notes": ["Within 1.5 eV of the Fermi level the density of states, per eV and atom and averaged over about 0.1 eV, is highest (0.80) at −1.45 eV. Within 1.5 eV of the Fermi level it is lowest (0.26) at +0.65 eV."]}, "run_times": {"this_property": ["Our DFT code, r²SCAN single point with density of states, 2 runs (12 atoms, 225 k-points, 1,377-point k-mesh for the density of states): 22 to 42 s each on 16 vCPUs.", "Of these, the runs added for the analysis of the shells (methods run: r²SCAN) used 5.9 vCPU-minutes.", "Of these, the runs added for the analysis of the Fermi level (methods run: r²SCAN) used 11 vCPU-minutes.", "A calculation may also rest on runs that weren't added for it."]}}